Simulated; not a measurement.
{"formula": "Fr2LaF6", "space_group": "P-62m", "property": "band gap", "method": {"name": "HSE06, without phonons or spin–orbit coupling", "program": "dft", "known_error": "In our tests HSE06 and r²SCAN disagreed on which magnets are half-metals, as on Co₂MnSi and Co₂FeSi, and we have no test of one spin's gap against measurement."}, "notes": ["HSE06 exaggerates a metal's splitting of the spins, and can make a half-metal of one that really has no such gap, or no moments.", "The calculation keeps the crystal's symmetry, so it could miss a gap that needs orbitals or charges to order, or atoms to pair.", "The remaining notes are on the crystal's structure and ground state.", "Nearly all the compounds of Fr from which the hull is built are copies of like elements' compounds, so a missing competing phase is likelier than usual.", "Without a U, r²SCAN can turn an insulating oxide or halide with moments into a metal.", "r²SCAN can give a metal moments that are too large, or that the real one lacks, and can choose the wrong order."], "caution": "The crystal's structure or ground state is in some doubt; see the notes after the results.", "values": {"band_gap_eV": 0.0, "gap_of_one_spin_eV": 8.56, "sizes_of_the_largest_moments_within_atomic_spheres_μB": {"F": 0.22}}, "structure": {"cell": {"a": 7.378, "c": 3.944}, "sites": [["Fr", "2c", "1/3", "2/3", 0], ["La", "1b", 0, 0, 0.5], ["F", "3f", 0.2115, 0, 0], ["F", "3g", 0.674, 0, 0.5]], "relaxed_in": "r²SCAN", "starting_structure": "a guess, made by putting other elements into another crystal's structure, with its cell estimated from like compounds, by learned potentials and a fit to DFT's volumes"}, "ground_state": {"method": "r²SCAN", "program": "dft", "energy_above_hull_meV_per_atom": 61, "band_gap_eV": 0.0, "band_gap_with_spin_orbit_eV": 0.0, "magnetic_order": "ferromagnetic", "kind_of_order_is_decided_in_this_method": false}, "notes_on_the_results": {"notes": ["It is a half-metal in HSE06: the majority spin has a gap of 8.56 eV, with the Fermi level about 0.8 eV above the gap's lower edge.", "In r²SCAN it is a half-metal too.", "The remaining notes are on the crystal's structure and ground state.", "The magnetic order is undecided, since the lowest states are too close to rank with confidence."]}, "run_times": {"this_property": ["HSE06 single point with band energies (9 atoms, 112 k-points, bands at 10 k-points, spin-polarised): 95 s on 32 vCPUs (Intel Xeon)."]}}